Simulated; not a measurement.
{"material": "amorphous Si₈₄Al₁₆ oxynitride with 19% N", "family": "silicate, aluminate and oxynitride glasses", "design": {"Al": 16, "Mg": 0, "Sr": 0, "La": 0, "Y": 0, "Sc": 0, "Ta": 0, "Ti": 0, "nitrogen": 19}, "nominal_atomic_percent": {"Si": 30.51, "Al": 5.81, "O": 51.58, "N": 12.1}, "method": "One small cell of this glass, which a learned potential quenched from the melt. r²SCAN in the DFT code relaxed the atoms without spin, in a cell whose volume the potential had set, and HSE06 was run on the result. A gap lies between a cell's highest filled and lowest empty levels at Γ, so tail and defect states count. The formation energy is from the elements' crystals and O₂ and N₂ molecules, with no correction. The quench is many orders of magnitude faster than any real melt's, and the glass has no hydrogen or pores, so a deposited film may be denser or lighter. This composition may crystallise, unmix or lose nitrogen when it is really melted.", "check_against_measurements": "None of these values has been checked against measurements.", "atoms_in_the_cell": {"Al": 5, "N": 9, "O": 40, "Si": 23}, "shows_crystalline_order": false, "formation_energy_ev_per_atom": -2.542, "r2scan_gap_ev": 4.308, "hse06_gap_ev": 5.331, "relaxation": {"converged": true, "steps": 5, "energy_change_ev": -0.074, "largest_force_left_ev_per_angstrom": 0.05}, "structure_from_the_learned_potential": {"cubic_cell_side_angstrom": 10.11, "positions_angstrom": {"Al": [[0.883, 7.577, 8.106], [4.999, 7.404, 7.007], [9.311, 7.929, 0.945], [1.942, 10.0, 5.041], [2.745, 2.159, 2.754]], "N": [[8.82, 5.265, 4.371], [1.681, 5.6, 4.403], [2.164, 1.011, 6.427], [4.137, 7.01, 5.357], [6.921, 0.546, 8.63], [0.691, 8.875, 1.528], [0.586, 6.886, 9.915], [5.072, 1.59, 6.375], [6.539, 6.104, 4.179]], "O": [[3.197, 8.168, 0.543], [1.759, 8.312, 5.216], [8.289, 8.765, 9.976], [9.949, 4.277, 0.924], [4.341, 6.192, 8.095], [2.976, 3.622, 6.739], [9.795, 1.112, 7.939], [3.425, 2.229, 4.377], [8.343, 7.864, 4.879], [8.262, 2.592, 2.218], [8.758, 5.379, 8.913], [1.915, 6.265, 6.965], [0.211, 3.358, 3.578], [6.308, 4.845, 8.932], [5.012, 9.105, 7.366], [1.994, 1.754, 9.036], [5.697, 8.666, 0.202], [1.708, 0.536, 3.406], [7.735, 1.765, 6.373], [7.512, 4.69, 6.618], [4.425, 1.158, 8.967], [0.448, 4.124, 6.182], [2.037, 6.409, 1.958], [3.44, 1.742, 1.214], [9.109, 0.237, 3.022], [4.802, 6.097, 0.538], [4.114, 5.357, 3.264], [1.159, 4.515, 8.688], [9.61, 7.199, 7.148], [4.93, 7.714, 2.622], [0.538, 1.716, 1.558], [7.01, 7.039, 7.295], [8.482, 7.134, 2.256], [6.462, 3.423, 4.734], [7.016, 0.461, 1.366], [3.93, 3.753, 9.525], [2.287, 3.793, 2.337], [8.292, 9.422, 6.779], [1.385, 9.226, 8.21], [6.767, 1.052, 3.977]], "Si": [[5.338, 0.533, 7.796], [8.337, 7.874, 6.496], [4.697, 7.664, 0.991], [8.256, 0.733, 7.525], [2.545, 5.234, 2.942], [0.253, 4.616, 4.634], [0.07, 5.197, 9.697], [1.318, 0.731, 7.945], [1.731, 7.641, 0.982], [9.821, 3.075, 2.036], [7.744, 1.093, 2.666], [4.745, 5.172, 9.292], [6.462, 1.917, 5.359], [7.277, 4.772, 5.005], [0.475, 0.235, 2.309], [1.684, 4.548, 7.154], [6.97, 9.687, 10.094], [4.95, 6.607, 3.874], [3.411, 2.164, 5.999], [3.429, 2.157, 9.769], [8.106, 6.711, 3.746], [7.44, 5.474, 7.999], [2.416, 6.835, 5.402]]}}, "structure_relaxed_by_dft": {"cubic_cell_side_angstrom": 10.11, "positions_angstrom": {"Al": [[0.848, 7.584, 8.105], [4.977, 7.414, 7.034], [9.315, 7.96, 0.949], [1.928, 9.991, 5.059], [2.744, 2.174, 2.745]], "N": [[8.824, 5.273, 4.35], [1.69, 5.607, 4.387], [2.158, 1.005, 6.447], [4.135, 7.016, 5.359], [6.904, 0.54, 8.625], [0.721, 8.876, 1.517], [0.578, 6.886, 9.92], [5.073, 1.592, 6.361], [6.541, 6.107, 4.18]], "O": [[3.221, 8.169, 0.521], [1.744, 8.305, 5.239], [8.326, 8.83, 9.983], [9.951, 4.273, 0.928], [4.328, 6.213, 8.137], [2.952, 3.617, 6.747], [9.78, 1.115, 7.959], [3.396, 2.247, 4.383], [8.34, 7.875, 4.878], [8.282, 2.581, 2.229], [8.746, 5.372, 8.929], [1.915, 6.264, 6.962], [0.236, 3.371, 3.576], [6.297, 4.827, 8.908], [4.987, 9.117, 7.365], [1.969, 1.756, 9.067], [5.734, 8.636, 0.206], [1.708, 0.522, 3.422], [7.744, 1.75, 6.363], [7.531, 4.682, 6.6], [4.394, 1.16, 8.947], [0.433, 4.132, 6.168], [2.063, 6.41, 1.948], [3.449, 1.718, 1.218], [9.107, 0.207, 2.975], [4.818, 6.079, 0.558], [4.129, 5.338, 3.275], [1.139, 4.511, 8.677], [9.597, 7.187, 7.139], [4.924, 7.709, 2.626], [0.567, 1.72, 1.576], [7.005, 7.036, 7.293], [8.488, 7.164, 2.259], [6.476, 3.413, 4.714], [6.998, 0.473, 1.365], [3.919, 3.758, 9.536], [2.312, 3.804, 2.296], [8.305, 9.419, 6.792], [1.358, 9.227, 8.225], [6.784, 1.039, 3.977]], "Si": [[5.328, 0.541, 7.794], [8.327, 7.877, 6.495], [4.713, 7.651, 0.992], [8.248, 0.732, 7.535], [2.566, 5.229, 2.928], [0.259, 4.636, 4.621], [0.061, 5.193, 9.7], [1.303, 0.735, 7.966], [1.76, 7.645, 0.971], [9.831, 3.068, 2.042], [7.743, 1.087, 2.658], [4.752, 5.169, 9.309], [6.472, 1.913, 5.35], [7.29, 4.768, 4.987], [0.491, 0.226, 2.305], [1.665, 4.547, 7.141], [6.971, 9.695, 10.099], [4.946, 6.599, 3.875], [3.402, 2.163, 5.999], [3.422, 2.154, 9.777], [8.108, 6.722, 3.744], [7.438, 5.465, 7.985], [2.414, 6.828, 5.407]]}}, "run_times": ["a learned potential's quench at 7 K/ps in LAMMPS, 4 melts to a run, 4 runs (399 to 402 atoms): 3,154 to 3,285 s each on 4 vCPUs (AMD EPYC).", "a learned potential's quench of 6 small cells in LAMMPS (80 atoms): 160 s on 4 vCPUs (AMD EPYC).", "r²SCAN relaxation, 6 runs (77 to 80 atoms): 17 to 71 s each on 16 vCPUs (AMD EPYC, Intel Xeon).", "r²SCAN single point, 6 runs (77 to 80 atoms): 5 to 16 s each on 16 vCPUs (AMD EPYC, Intel Xeon).", "HSE06 single point, 6 runs (77 to 80 atoms): 9 to 18 s each on 16 vCPUs (AMD EPYC, Intel Xeon)."]}